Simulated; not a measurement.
{"material": "Fd-3m C(100) on I4/mmm SnF₄(001)", "family": "junctions of semiconductors and insulators", "design": {"substrate": "SnF4", "film": "C", "fit": 1}, "method": "One abrupt interface between two stoichiometric slabs in vacuum, at 0 K, with the film strained to the substrate. Indices are on the axes of each space group's standard setting. Each crystal was relaxed beforehand in r²SCAN+rVV10 in VASP. The learned potential PET-MAD ranked its faces and endings, and with D3 chose the arrangement, and but for magnetic metals and some other magnets set the film's thinning and inner displacements and each slab's far face, which DFT holds as they are. r²SCAN+rVV10 in our DFT code (PAW, 480 eV, dipole correction) relaxed up to 6 Å on each side of the interface, and the same atoms of each slab alone, for up to three pairs of endings. The values are those of the pair with the highest work of separation less the cost of its two cuts, which is the potential's less what the bare slabs gain in DFT. A bare slab of diamond, Si, Ge or SiC is then run again, as a single point, from parallel and opposed spins on its atoms that lack a fourth neighbour. If that lowers it by over 0.02 J/m², the joined cell is run from the same start. The bare slab is also started with 2 µB on any atom that has only two neighbours, and relaxed from that. A cell that spin lowers by over 0.005 J/m², and leaves with a force of over 0.3 eV/Å, is relaxed again with it, and each cell's lowest state counts. That is done for the first pair of endings, and for any other that trails it by less than the first's bare slabs gain plus 0.15 J/m², and their ranking then counts each joined cell's gain too. Band edges are those of the unstrained bulk crystals in HSE06, plus any spin–orbit shift, lined up by the atoms' potentials in each slab's middle, and followed to the interface along any field there. The spin–orbit shifts of SnF₄ are from r²SCAN in VASP.", "check_against_measurements": {"summary": "The valence offsets were compared with published measurements on 103 pairs, whatever face was measured, and the conduction offsets on 40, many of them derived from measured gaps. They were 0.91 and 0.93 eV off (root mean square). Half of the valence offsets were within 0.38 eV, but 19 missed by over 1 eV, and the worst by 3.9 eV. Sorted afterwards, those with a face that is said to be made neutral by a partly filled plane, or with a warning of a field, did no better than predicting no change, and those with a gap of over 6 eV were about 1.2 eV off. The work and the dipole are unchecked. About a fifth of the library was added after this comparison: most of its magnets, ordered alloys and semimetals, every crystal of over 24 atoms, and those with Pr, Nd or a noble gas.", "properties": {"valence offset": {"bar": "missed, with a mean error in a change of 0.92 eV, against a bar of 0.35 and 1.76 for predicting no change", "least_change_taken_as_resolved": "0.95 eV"}, "conduction offset": {"bar": "missed, with a mean error in a change of 0.70 eV, against a bar of 0.35 and 1.42 for predicting no change", "least_change_taken_as_resolved": "0.95 eV"}}}, "known_limit": "Our DFT code often warns that a k-mesh, which is shifted off Γ, lacks the crystal's symmetry. For 107 bulk crystals with that warning, the HSE06 gaps were within 0.1 eV of VASP's. Its effect on the slabs is untested.", "warnings": ["Nothing tests how far the two crystals would react in time, or whether this interface could be grown. Other faces, endings or oxygen contents can give very different values."], "caution": "Some of these results are doubtful; see the notes after them.", "substrate": {"formula": "SnF4", "space_group": "I4/mmm", "lattice_lengths_A": [4.065, 4.065, 7.606], "face": "(001)", "cells_in_the_ending": 1, "outer_planes_before_relaxing": "F, SnF₂ at 1.9 Å", "on_the_relaxed_bare_face": "each element's outermost atom lies at a depth of 0.0 Å for F and 1.9 Å for Sn", "hse06_gap_eV": 5.54, "r2scan_rvv10_gap_without_spin_orbit_coupling_eV": 4.07, "spin_orbit_coupling_included": true, "bare_ionisation_energy_eV": 12.5, "bare_electron_affinity_eV": 6.96}, "film": {"formula": "C", "space_group": "Fd-3m", "lattice_lengths_A": [3.559, 3.559, 3.559], "face": "(100)", "cells_in_the_ending": 1, "outer_planes_before_relaxing": "C, C at 0.9 Å, C at 1.8 Å, C at 2.7 Å", "note": "The lattice lengths are the unstrained crystal's, and the bare levels the strained film's.", "hse06_gap_eV": 5.3, "r2scan_rvv10_gap_without_spin_orbit_coupling_eV": 4.34, "spin_orbit_coupling_included": false, "bare_ionisation_energy_eV": 6.65, "bare_electron_affinity_eV": 1.35}, "fit": "5 cells of C(100) on 2 of SnF₄(001), with [031] along [110], in 33.0 Å² and 140 atoms; the film is strained by +2.2% and +2.2% in the plane and −0.5% along its normal", "values": {"valence_offset_eV": null, "conduction_offset_eV": null, "work_of_separation_J_per_m2": null, "shortest_distance_across_A": 2.6, "interface_dipole_eV": null, "alignment": null}, "standard_errors": {"valence_offset_eV": null, "conduction_offset_eV": null, "interface_dipole_eV": null}, "definitions": {"valence_offset_eV": "The film's valence edge less the substrate's.", "conduction_offset_eV": "The film's conduction edge less the substrate's.", "work_of_separation_J_per_m2": "The energy to part the interface into two relaxed slabs, with the film still strained.", "shortest_distance_across_A": "The shortest distance between an atom of the substrate and one of the film.", "interface_dipole_eV": "How far joining raises the film's levels against the substrate's, from where a common vacuum level puts them.", "standard_errors": "Rough allowances for tied endings, a field in a slab, charge in r²SCAN's bands or a semimetal's gap on the k-mesh. They aren't statistical, and leave out the method's own error."}, "search": ["SnF₄ ends, before relaxing and in one cell of its face, in F, SnF₂ at 1.9 Å", "C ends, before relaxing and in one cell of its face, in C, C at 0.9 Å, C at 1.8 Å, C at 2.7 Å", "the far face of C, away from the interface, is capped with hydrogen, which the count of atoms includes"], "other_endings": [], "bonding": "shortest distance across 2.60 Å (C–F, the film's atom first); contacts within 1.17 times their covalent radii and 0.7 Å of both atoms' shortest: none", "structure": {"cell_A": [[4.065, 4.065, 0.0], [-4.065, 4.065, 0.0], [0.0, 0.0, 50.4]], "symbols": "F Sn F F F F Sn F F F F Sn F F F F Sn F F F F Sn F F F F Sn F F F F Sn F F F F Sn F F F F Sn F F F F Sn F F F C C C C C C C C C C C C C C C C H H C C C C C C C C C C C C C C C C H H C C C C C C C C C C C C C C C C H H C C C C C C C C C C C C C C C C H H C C C C C C C C C C C C C C C C H H", "substrate_atoms": 50, "positions_from_the_learned_potential_A": [[4.05, 4.07, 7.6], [-0.0, 8.13, 9.48], [-0.0, 2.03, 9.46], [-2.04, 4.06, 9.46], [4.06, 4.07, 11.37], [2.03, 2.03, 11.5], [2.03, 2.03, 13.39], [-2.03, 4.06, 13.39], [0.0, 2.03, 13.39], [2.03, 2.03, 15.29], [0.0, 0.0, 15.3], [0.0, 0.0, 17.2], [0.0, 2.03, 17.2], [-2.03, 4.06, 17.2], [4.06, 4.06, 19.1], [2.03, 2.03, 19.1], [2.03, 2.03, 21.0], [-2.03, 4.06, 21.0], [0.0, 2.03, 21.0], [2.05, 2.06, 22.91], [-3.96, 4.14, 22.96], [-4.03, 4.09, 24.84], [0.04, 2.06, 25.06], [-2.0, 4.08, 25.1], [3.93, 3.99, 26.72], [-0.01, 4.07, 7.6], [-0.0, 4.06, 9.48], [-0.0, 6.09, 9.46], [2.03, 4.06, 9.46], [-0.0, 4.07, 11.37], [2.03, 6.1, 11.5], [-2.03, 2.03, 13.39], [2.03, 4.06, 13.39], [0.0, 6.1, 13.39], [2.03, 6.1, 15.29], [0.0, 4.06, 15.3], [0.0, 4.06, 17.2], [0.0, 6.1, 17.2], [2.03, 4.06, 17.2], [-0.0, 4.06, 19.1], [-2.03, 2.03, 19.1], [-2.03, 2.03, 21.0], [2.03, 4.06, 21.0], [0.0, 6.1, 21.0], [2.02, 6.09, 22.92], [-0.06, 4.03, 22.95], [0.04, 4.1, 24.82], [0.01, 6.13, 24.83], [2.07, 4.09, 24.79], [0.22, 4.24, 26.7], [-1.42, 5.53, 41.79], [1.38, 1.72, 40.96], [-3.09, 4.57, 40.07], [-1.87, 4.17, 39.19], [-1.47, 5.39, 38.3], [1.38, 1.73, 37.42], [-3.09, 4.58, 36.54], [-1.87, 4.17, 35.65], [-1.47, 5.39, 34.77], [1.38, 1.73, 33.88], [-3.09, 4.58, 33.0], [-1.88, 4.17, 32.12], [-1.45, 5.38, 31.27], [1.38, 1.73, 30.47], [-3.07, 4.68, 29.43], [-1.7, 4.69, 28.78], [-1.1, 6.48, 42.05], [-1.55, 5.13, 42.8], [1.02, 4.72, 41.79], [-0.25, 4.98, 40.96], [-0.65, 3.76, 40.07], [0.57, 3.36, 39.19], [0.97, 4.57, 38.3], [-0.25, 4.98, 37.42], [-0.65, 3.76, 36.54], [0.57, 3.36, 35.65], [0.97, 4.58, 34.77], [-0.25, 4.98, 33.88], [-0.65, 3.76, 33.0], [0.57, 3.35, 32.13], [1.01, 4.55, 31.22], [-0.16, 4.92, 30.37], [-0.66, 3.76, 29.44], [0.37, 2.8, 28.79], [1.34, 5.67, 42.05], [0.89, 4.32, 42.8], [-2.23, 3.09, 41.79], [0.56, 7.42, 40.96], [0.16, 6.2, 40.07], [1.38, 5.79, 39.19], [-2.28, 2.95, 38.3], [0.57, 7.42, 37.42], [0.16, 6.2, 36.54], [1.38, 5.79, 35.65], [-2.28, 2.95, 34.77], [0.57, 7.42, 33.88], [0.16, 6.2, 33.0], [1.38, 5.8, 32.11], [-2.32, 2.97, 31.22], [0.55, 7.45, 30.25], [0.18, 6.1, 29.36], [1.44, 6.0, 28.59], [-1.91, 4.04, 42.05], [-2.36, 2.69, 42.8], [0.21, 2.28, 41.79], [-1.06, 2.54, 40.96], [2.6, 5.39, 40.07], [-0.25, 0.92, 39.19], [0.16, 2.14, 38.3], [-1.06, 2.54, 37.42], [2.6, 5.39, 36.54], [-0.25, 0.92, 35.65], [0.16, 2.14, 34.77], [-1.06, 2.54, 33.88], [2.6, 5.39, 33.0], [-0.26, 0.92, 32.1], [0.14, 2.15, 31.27], [-1.15, 2.61, 30.38], [2.57, 5.45, 29.37], [-0.08, 1.5, 28.79], [0.52, 3.23, 42.05], [0.08, 1.88, 42.8], [3.46, 3.9, 41.79], [2.19, 4.16, 40.96], [1.78, 2.95, 40.07], [-1.06, 6.61, 39.19], [3.41, 3.76, 38.3], [2.19, 4.17, 37.42], [1.78, 2.95, 36.54], [-1.06, 6.61, 35.65], [3.41, 3.76, 34.77], [2.19, 4.17, 33.88], [1.78, 2.95, 33.0], [-1.05, 6.61, 32.1], [3.41, 3.76, 31.16], [2.2, 4.14, 30.25], [1.77, 2.84, 29.42], [-1.24, 6.01, 28.76], [-0.29, 0.79, 42.05], [3.33, 3.5, 42.8]], "relaxed_positions_A": [[4.05, 4.07, 7.6], [-0.0, 8.13, 9.48], [-0.0, 2.03, 9.46], [-2.04, 4.06, 9.46], [4.06, 4.07, 11.37], [2.03, 2.03, 11.5], [2.03, 2.03, 13.39], [-2.03, 4.06, 13.39], [0.0, 2.03, 13.39], [2.03, 2.03, 15.29], [0.0, 0.0, 15.3], [0.0, 0.0, 17.2], [0.0, 2.03, 17.2], [-2.03, 4.06, 17.2], [4.06, 4.06, 19.1], [2.03, 2.03, 19.1], [2.03, 2.03, 21.0], [-2.03, 4.06, 21.0], [0.0, 2.03, 21.0], [2.03, 2.03, 22.89], [-4.05, 4.08, 22.93], [-4.08, 4.04, 24.82], [-0.0, 2.01, 24.9], [-2.04, 4.05, 24.89], [4.0, 3.98, 26.71], [-0.01, 4.07, 7.6], [-0.0, 4.06, 9.48], [-0.0, 6.09, 9.46], [2.03, 4.06, 9.46], [-0.0, 4.07, 11.37], [2.03, 6.1, 11.5], [-2.03, 2.03, 13.39], [2.03, 4.06, 13.39], [0.0, 6.1, 13.39], [2.03, 6.1, 15.29], [0.0, 4.06, 15.3], [0.0, 4.06, 17.2], [0.0, 6.1, 17.2], [2.03, 4.06, 17.2], [0.0, 4.06, 19.1], [-2.03, 2.03, 19.1], [-2.03, 2.03, 21.0], [2.03, 4.06, 21.0], [0.0, 6.1, 21.0], [2.03, 6.09, 22.89], [-0.03, 4.03, 22.9], [-0.01, 4.05, 24.78], [-0.01, 6.08, 24.8], [2.02, 4.05, 24.81], [0.04, 4.09, 26.66], [-1.41, 5.57, 41.94], [1.39, 1.77, 41.11], [-3.08, 4.61, 40.22], [-1.86, 4.21, 39.34], [-1.45, 5.43, 38.46], [1.39, 1.77, 37.57], [-3.08, 4.62, 36.69], [-1.86, 4.21, 35.8], [-1.45, 5.43, 34.92], [1.39, 1.77, 34.03], [-3.08, 4.62, 33.15], [-1.86, 4.21, 32.27], [-1.43, 5.42, 31.42], [1.39, 1.77, 30.61], [-3.06, 4.73, 29.57], [-1.67, 4.75, 28.91], [-1.09, 6.52, 42.21], [-1.54, 5.17, 42.95], [1.03, 4.76, 41.94], [-0.23, 5.02, 41.11], [-0.64, 3.8, 40.22], [0.58, 3.4, 39.34], [0.99, 4.62, 38.46], [-0.23, 5.02, 37.57], [-0.64, 3.8, 36.69], [0.58, 3.4, 35.8], [0.99, 4.62, 34.92], [-0.23, 5.02, 34.03], [-0.64, 3.8, 33.15], [0.58, 3.4, 32.27], [1.02, 4.6, 31.36], [-0.15, 4.98, 30.51], [-0.64, 3.81, 29.58], [0.39, 2.86, 28.92], [1.35, 5.71, 42.21], [0.9, 4.36, 42.95], [-2.22, 3.13, 41.94], [0.58, 7.46, 41.11], [0.17, 6.24, 40.22], [1.39, 5.84, 39.34], [-2.27, 2.99, 38.46], [0.58, 7.46, 37.57], [0.17, 6.24, 36.69], [1.39, 5.84, 35.8], [-2.27, 2.99, 34.92], [0.58, 7.46, 34.03], [0.17, 6.24, 33.15], [1.39, 5.84, 32.25], [-2.31, 3.01, 31.36], [0.57, 7.49, 30.39], [0.19, 6.18, 29.52], [1.4, 5.86, 28.73], [-1.9, 4.09, 42.21], [-2.35, 2.73, 42.95], [0.22, 2.32, 41.94], [-1.05, 2.58, 41.11], [2.61, 5.43, 40.22], [-0.23, 0.96, 39.34], [0.17, 2.18, 38.46], [-1.05, 2.58, 37.57], [2.61, 5.43, 36.69], [-0.23, 0.96, 35.8], [0.17, 2.18, 34.92], [-1.05, 2.58, 34.03], [2.61, 5.43, 33.15], [-0.25, 0.96, 32.25], [0.15, 2.19, 31.42], [-1.13, 2.64, 30.52], [2.6, 5.5, 29.53], [-0.06, 1.55, 28.91], [0.54, 3.27, 42.21], [0.09, 1.92, 42.95], [3.47, 3.94, 41.94], [2.2, 4.2, 41.11], [1.8, 2.99, 40.22], [-1.05, 6.65, 39.34], [3.42, 3.8, 38.46], [2.2, 4.21, 37.57], [1.8, 2.99, 36.69], [-1.05, 6.65, 35.8], [3.42, 3.8, 34.92], [2.2, 4.21, 34.03], [1.8, 2.99, 33.15], [-1.03, 6.65, 32.25], [3.43, 3.8, 31.31], [2.22, 4.19, 30.39], [1.78, 2.89, 29.57], [-1.22, 6.07, 28.9], [-0.28, 0.83, 42.21], [3.34, 3.54, 42.95]], "largest_force_eV_per_A": 0.122}, "spins_of_the_dangling_bonds": ["from a start with 2 µB on any atom with only two neighbours, and in our DFT code's spheres, the 5 atoms with dangling bonds on C's joining face keep 0.12 to 0.66 µB, of both signs, when it's bare, and 0.00 to 0.07 µB, of both signs, in the joined cell, which started with parallel spins", "spin on the dangling bonds of its joining face lowers C's bare slab by 0.16 J/m², once it's relaxed again", "starting the dangling bonds with spin lowers the joined cell by 0.11 J/m², once it's relaxed again"], "notes_on_the_results": {"warnings": ["Alone, the slab of C has states deep in its gap, as a face that isn't fully reconstructed does. Its bare levels, the dipole and the work may therefore be far from a real surface's, and so may the line-up where the crystals hardly bond.", "The dangling bonds' spins were started only in the collinear ways that the method names, on structures that were found without them. r²SCAN often favours magnetism too much, and the real face may have none.", "The bare face of C has an atom with only two neighbours. Such an atom's two spins can lie parallel or paired at nearly the same energy, with quite different levels."], "why_null": "Values of work_of_separation_J_per_m2, valence_offset_eV, conduction_offset_eV, interface_dipole_eV and alignment that aren't known to be sound are left out."}, "run_times": ["structure search with the learned potential PET-MAD and D3 (140 atoms): 491 s on 16 vCPUs (Intel Xeon).", "r²SCAN+rVV10 potentials and edges of a bulk crystal in our DFT code, 2 runs (2 to 5 atoms): 5 to 7 s each on 16 vCPUs (AMD EPYC).", "HSE06 band edges of a bulk crystal in our DFT code, 2 runs (2 to 5 atoms): 4 to 6 s each on 16 vCPUs (AMD EPYC).", "r²SCAN+rVV10 relaxation of a slab in our DFT code, 3 runs (50 to 140 atoms): 59 to 830 s each on 16 vCPUs (AMD EPYC).", "r²SCAN+rVV10 single point of a slab in our DFT code, 3 runs (50 to 140 atoms): 18 to 249 s each on 16 vCPUs (AMD EPYC, Intel Xeon).", "r²SCAN+rVV10 single point of a slab, from further starts of its spins, in our DFT code, 7 runs (90 to 140 atoms): 51 to 286 s each on 16 vCPUs (AMD EPYC, Intel Xeon).", "r²SCAN+rVV10 relaxation of a slab, from further starts of its spins, in our DFT code, 5 runs (90 to 140 atoms): 488 to 3,925 s each on 16 vCPUs (AMD EPYC, Intel Xeon).", "HSE06 band edges of SnF₄, at listed points and over the zone, in our DFT code (5 atoms): 9 s on 16 vCPUs (AMD EPYC).", "HSE06 band edges of C, at listed points and over the zone, in our DFT code (2 atoms): 6 s on 16 vCPUs (AMD EPYC)."]}